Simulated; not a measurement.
{"formula": "La3CuAu2In3", "space_group": "P-62m", "property": "plasma frequency and Fermi velocity", "method": {"name": "r²SCAN", "program": "The DFT code and BoltzTraP2 26.3.1", "known_error": "In our tests on 28 metals, its plasma frequencies missed the measured ones by 13% in the median and were mostly too high, most of all in the magnets Fe and FeSn, at 1.7 and 2.6 times the measured."}, "notes": ["BoltzTraP2 interpolated the bands from 108 irreducible k-points. The sums over the Fermi surface are at 300 K, without spin–orbit coupling. The plasma frequency is Drude's, unscreened. All electrons are taken to have one mean free path λ, which isn't calculated. Correlations that make electrons heavier are left out."], "values": {"plasma_frequency_eV": 2.93, "rms_fermi_velocity_1e5_m_per_s": 4.19, "resistivity_times_mean_free_path_1e-16_ohm_m2": 25.7, "lowest_plasma_frequency_eV": 2.17, "highest_plasma_frequency_eV": 4.04, "resistivity_times_mean_free_path_along_best_axis_1e-16_ohm_m2": 14.8, "resistivity_times_mean_free_path_along_worst_axis_1e-16_ohm_m2": 40.9}, "structure": {"cell": {"a": 7.848, "c": 4.194}, "sites": [["La", "3f", 0.4131, 0, 0], ["Cu", "1a", 0, 0, 0], ["Au", "2d", "1/3", "2/3", 0.5], ["In", "3g", 0.766, 0, 0.5]], "relaxed_in": "r²SCAN", "starting_structure": "a guess, made by putting other elements into another crystal's structure, and relaxing or resizing it with learned potentials"}, "ground_state": {"method": "r²SCAN", "program": "dft", "energy_above_hull_meV_per_atom": 0, "magnetic_order": "none"}, "notes_on_the_results": {"notes": ["The plasma frequency is 2.17 eV in the ab plane and 4.04 along c, with a root mean square of 2.93. On their own k-mesh, these sums have 0.47 states per eV and atom at the Fermi level.", "The resistivity times λ is 40.9 × 10⁻¹⁶ Ω m² in the ab plane and 14.8 along c, with a harmonic mean of 25.7."]}, "run_times": {"this_property": ["r²SCAN single point with band energies (9 atoms, 250 k-points, bands at 42 k-points): 32 s on 4 vCPUs (AMD EPYC).", "r²SCAN single point with band energies, 2 runs (9 atoms, 250 k-points): 16 s (bands at 108 k-points) and 32 s (bands at 320 k-points) on 16 vCPUs (AMD EPYC).", "BoltzTraP2, band interpolation and Boltzmann transport, 2 runs (9 atoms, 8 bands): 4 s (108 irreducible k-points) and 5 s (42 irreducible k-points) on 4 vCPUs (AMD EPYC).", "Together these used 16 vCPU-minutes."]}}